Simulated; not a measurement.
{"film": "amorphous In–Ga–Zn oxide (In:Ga:Zn = 2:2:1)", "defect": "one added Cl", "series": "Added Cl atoms in amorphous In–Ga–Zn oxide (In:Ga:Zn = 2:2:1), from site to site", "method": "Plane-wave PAW DFT in our DFT code, at the one k-point (¼, ¼, ¼) and at the film's own fixed lattice. r²SCAN found the structures, with the middle of a smooth cutoff at 330 eV in the searches and then at 540 eV. HSE06, DD-PBE0 and HISS are single points at those structures, at 510 eV. DD-PBE0 has 1/ε∞ = 0.278 of exact exchange, by the film's calculated ε∞, and HISS is a double range-separated hybrid. An even number of electrons was relaxed without spin, and then tested for a lower magnetic state in r²SCAN, but not in the hybrids. \"HSE06, relaxed\" is no single point, but has each structure converged again in HSE06. At each charge DFT relaxed starting structures about the site. Where a first round of those gave a form of the wanted sort, with an even number of electrons, a learned potential proposed more. The lowest form of that sort was taken, which needn't be the lowest in the cell. Where hops were searched, it then settled, step by step, into any lower minimum that it reaches with its charge kept, either over less than 0.2 eV or, if that minimum is no hop away, by a way no higher than its lowest hop. The film wasn't annealed about it. Only the ion Cl⁻ was searched, between the film's atoms or in the place of an O that it pushes out. The first starts lay within about 3.5 Å of the chosen O, and were followed wherever they relaxed to. A hop moves the defect by over 1.5 Å, or changes which anions are bonded to each other. It keeps its charge all the way, and in r²SCAN has a barrier back of at least 0.15 eV. Ways on which the charge leaves for a band weren't aimed at, and don't count. A move of under 2.5 Å counts only if the ion both loses a metal and gains one. Changing places with an O was hardly searched. A hop may only cross the void that it's in, and leaving that can take several times as much, so the lowest doesn't show how mobile it is. A hop's barrier is r²SCAN's highest saddle over the start, with no zero-point energy or correction for images. Where it has several, those within 0.1 eV of that one were tested too, and some lower ones, as where its prefactor is large. Its rate adds the waiting time over any of them that lengthens the wait by a quarter or more in some method. An untested one may still be the slowest. A rate is along that one way, and counts no time in any minimum but the start. A hop's end may fall further. A single hop may be undone, so these aren't the activation energies of diffusion. Climbing-image nudged elastic bands (NEBs) ran towards the likeliest neighbouring minima. A saddle was sought at each hump, and any that converged was relaxed down both sides, until saddles, or NEBs with no hump, joined the two ends, or a few rounds had run. The lowest hops found are given, with each sort of end in turn. Rates are from harmonic transition-state theory with quantum modes and no thermal expansion, times Skodje and Truhlar's tunnelling factor for a parabolic barrier. A prefactor is one saddle's rate divided by exp(−barrier/kT), so it includes the zero-point energy, which the barrier leaves out. Every method's rate has r²SCAN's prefactor, in which any other mode within 15 cm⁻¹ of zero counts as 15. The modes are the whole cell's, at the lower cutoff. Structures and charges are r²SCAN's. A way that was still unjoined after a few rounds of NEBs was dropped, unless those put it under every joined hop, in which case more were run. In, Ga and Zn count as bonded to O, F or N within 2.65, 2.35 and 2.5 Å, and to Cl within 0.35 more. Two anions are bonded within 2.1 Å, or 2.3 with Cl. A metal's count of O leaves out an added O₂. Its bond to O is broken or made if it passes that length by 0.15 Å on both sides.", "film's_making": "The film is modelled by 8 cubic, periodic and stoichiometric cells of 168 atoms, with no surface and no hydrogen of their own. A learned potential cooled each from a melt, at 10 K/ps from 1,900 to 700 K, at no pressure. r²SCAN relaxed the cells to zero pressure, though a cube keeps a shear stress of about 1 GPa, and aged them: it put a vacancy (neutral, and +2) or a proton at each O, or a hydride beside each metal atom, relaxed, undid that and relaxed again, and kept any form that was over 0.04 eV lower with no O–O or metal–metal bond. A wider search can still find lower ones. A sputtered or ALD film isn't made so, and its structure may differ.", "known_errors": "At 14 sites of seven such defects in two compositions, r²SCAN's search was repeated with about twice the starts and paths. Two, of F and Cl in an O's place, found lower starts and hadn't ended. Of the others' 14 lowest barriers, eight stayed within 0.05 eV, and six fell, by 3 to 23%, so a lower hop is often missed. Converged again in cells four times as large, in r²SCAN at the lower cutoff, 13 barriers moved by 0.06 eV (root mean square; 4% of their mean), and one of them by about 20%. Another, which moves 26 atoms, didn't converge there. At the same structures, 94 r²SCAN barriers, none of them O₂'s, differed in VASP by 0.05 eV (root mean square; 4% of their mean), and the oxide ion's by 9%. Against the RPA at the same structures, 131 barriers of F, Cl, N₂ and the oxide ion differed by 8% in r²SCAN, 4% in HSE06, 5% in DD-PBE0 and 14% in HISS (root mean squares, over their mean of 1.3 eV). These defects' prefactors weren't tested, and nor was the harmonic approximation.", "lab_check": "We know of no measured barrier or rate that is surely this defect's, so these values are unchecked.", "cell": {"atoms": "In28 Ga28 Zn14 O98", "side_Å": 12.98, "film's_density_g/cm³": 5.88}, "site": "cell 8, site 84, an O that was chosen at random, apart from its cell's others", "charges": [{"charge": "−1", "start": {"it_is": "a chloride ion", "its_anions": [{"atom": "Cl", "its_metals_(and_how_many_O_each_has)": "Ga at 2.48 Å (4 O), In at 2.61 Å (5 O), In at 2.95 Å (6 O)", "Bader_charge_e": -0.67}]}, "search": "42 relaxations at neighbouring places, 39 NEBs and 35 saddles, some of which may be the same", "hops": [{"hop": "Cl moves to another place", "its_move_Å": 2.38, "its_metals": {"kept": "In", "lost": "InGa", "gained": "In"}, "saddles_on_the_way": 1, "film's_change": {"furthest_move": "Cl by 2.38 Å", "move_over_0.5_Å": "1 Cl and 5 O", "bonds_broken": "2 In–O and 1 Zn–O", "bonds_made": "2 In–O and 1 Ga–O"}, "saddle": {"its_unstable_mode_moves_most": "Cl", "its_anions": [{"atom": "Cl", "its_metals_(and_how_many_O_each_has)": "In at 2.52 Å (5 O), Ga at 2.58 Å (4 O)", "Bader_charge_e": -0.7}], "atoms_within_3.5_Å_of_the_moving_Cl_xyz": "Cl 0.00 0.00 0.00; In -2.17 1.20 -0.45; Ga 1.38 -0.53 2.11; O 2.41 -1.33 0.62; O 0.09 0.67 2.78; O 1.78 0.16 -2.24; O -2.69 -0.73 0.67; Ga 2.31 -1.28 -1.23; O -1.11 1.58 -2.21; O 0.95 -2.59 -1.43; In 0.06 0.18 -3.38; In 1.09 -3.16 0.69; In -2.19 0.13 2.61; O 0.77 -2.23 2.50; In -1.09 -2.77 -1.79", "imaginary_wavenumber_cm⁻¹": 72}, "end": {"it_is": "a chloride ion", "its_anions": [{"atom": "Cl", "its_metals_(and_how_many_O_each_has)": "In at 2.56 Å (5 O), In at 2.68 Å (5 O)", "Bader_charge_e": -0.69}]}, "end_over_the_start_eV": {"r²SCAN": 0.55, "HSE06": 0.61, "DD-PBE0": 0.63, "HISS": 0.77, "HSE06, relaxed": 0.61}, "barrier_eV": {"r²SCAN": 0.77, "HSE06": 0.84, "DD-PBE0": 0.88, "HISS": 1.05, "HSE06, relaxed": 0.84}, "barrier's_range_across_methods": {"eV": 0.29, "percent_of_their_mean": 33}, "zero-point_change_eV": -0.06, "rates": {"100 °C": {"prefactor_THz": 46.0, "log10_of_the_rate_per_second": {"r²SCAN": 3.3, "HSE06": 2.3, "DD-PBE0": 1.8, "HISS": -0.6, "HSE06, relaxed": 2.3}, "range_in_decades": 3.9}, "250 °C": {"prefactor_THz": 36.0, "log10_of_the_rate_per_second": {"r²SCAN": 6.2, "HSE06": 5.4, "DD-PBE0": 5.1, "HISS": 3.4, "HSE06, relaxed": 5.4}, "range_in_decades": 2.8}, "400 °C": {"prefactor_THz": 32.0, "log10_of_the_rate_per_second": {"r²SCAN": 7.8, "HSE06": 7.2, "DD-PBE0": 6.9, "HISS": 5.6, "HSE06, relaxed": 7.2}, "range_in_decades": 2.2}}}, {"hop": "Cl moves to another place", "its_move_Å": 3.68, "its_metals": {"kept": "In", "lost": "InGa", "gained": "InZn"}, "saddles_on_the_way": 3, "film's_change": {"furthest_move": "Cl by 3.68 Å", "move_over_0.5_Å": "1 Cl, 3 O, 2 Ga and 1 In", "bonds_broken": "2 In–O, 1 Ga–O and 1 Zn–O", "bonds_made": "2 Ga–O and 1 Zn–O"}, "saddle": {"its_unstable_mode_moves_most": "Cl", "its_anions": [{"atom": "Cl", "its_metals_(and_how_many_O_each_has)": "Ga at 2.30 Å (4 O), In at 2.55 Å (5 O), Ga at 2.63 Å (4 O)", "Bader_charge_e": -0.66}], "atoms_within_3.5_Å_of_the_moving_Cl_xyz": "Cl 0.00 0.00 0.00; Ga 2.18 -0.60 0.43; In -0.73 0.76 -2.32; Ga -0.48 -1.28 2.25; O 1.32 -1.14 2.16; O -2.45 0.57 -1.23; O -2.09 -0.41 1.83; Zn -2.60 1.05 0.65; O 2.32 -0.71 -1.57; O 2.71 1.12 0.89; O 1.25 1.75 -2.37", "imaginary_wavenumber_cm⁻¹": 83}, "end": {"it_is": "a chloride ion", "its_anions": [{"atom": "Cl", "its_metals_(and_how_many_O_each_has)": "In at 2.57 Å (4 O), Zn at 2.61 Å (4 O), In at 2.81 Å (5 O)", "Bader_charge_e": -0.69}]}, "end_over_the_start_eV": {"r²SCAN": 0.87, "HSE06": 1.06, "DD-PBE0": 1.1, "HISS": 1.34}, "barrier_eV": {"r²SCAN": 1.25, "HSE06": 1.43, "DD-PBE0": 1.49, "HISS": 1.75, "HSE06, relaxed": 1.44}, "barrier's_range_across_methods": {"eV": 0.51, "percent_of_their_mean": 34}, "zero-point_change_eV": -0.07, "rates": {"100 °C": {"prefactor_THz": 33.0, "log10_of_the_rate_per_second": {"r²SCAN": -3.3, "HSE06": -5.8, "DD-PBE0": -6.6, "HISS": -10.2, "HSE06, relaxed": -5.9}, "range_in_decades": 6.8}, "250 °C": {"prefactor_THz": 24.0, "log10_of_the_rate_per_second": {"r²SCAN": 1.3, "HSE06": -0.4, "DD-PBE0": -0.9, "HISS": -3.5, "HSE06, relaxed": -0.5}, "range_in_decades": 4.9}, "400 °C": {"prefactor_THz": 20.0, "log10_of_the_rate_per_second": {"r²SCAN": 4.0, "HSE06": 2.6, "DD-PBE0": 2.2, "HISS": 0.2, "HSE06, relaxed": 2.5}, "range_in_decades": 3.8}}, "notes": ["At the end, relaxing in HSE06 led to another structure, with a move of 0.5 Å, so that has no value."]}], "barriers_of_the_other_hops_that_were_found,_in_r²SCAN_at_the_lower_cutoff_eV": [1.32, 1.35, 1.49, 1.85, 2.21, 2.58], "notes": ["It also shifts to and from a neighbouring place, over less than 0.2 eV and with too low a barrier back to count as a hop."]}], "note_on_the_runs": "A run of rough relaxations has up to four, with the time of all and the steps of the longest.", "run_times": ["rough r²SCAN relaxations of a search, in our DFT code, 12 runs (169 atoms): 316 to 1,457 s each on 4 vCPUs (AMD EPYC, Intel Xeon).", "rough r²SCAN bands, with their saddles and descents, in our DFT code, 39 runs (169 atoms): 153 to 11,431 s each on 4 vCPUs (AMD EPYC, Intel Xeon).", "r²SCAN saddle search and single point, in our DFT code, 2 runs (169 atoms): 267 to 483 s each on 8 vCPUs (AMD EPYC, Intel Xeon).", "single points in HSE06, DD-PBE0, HISS, with the search for lower states, in our DFT code, 4 runs (169 atoms): 40 to 63 s each on one H100.", "HSE06 saddle search and single point, in our DFT code, 2 runs (169 atoms): 31 s each on one H100.", "r²SCAN relaxation and single point, in our DFT code, 2 runs (169 atoms): 237 to 242 s each on 8 vCPUs (AMD EPYC).", "HSE06 relaxation and single point, in our DFT code, 2 runs (169 atoms): 24 to 27 s each on one H100.", "the whole cell's rough r²SCAN force constants, by finite differences, in our DFT code, 3 runs (169 atoms): 208 to 282 s each on one H100."]}